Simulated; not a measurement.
{"material": "Pnma Sr₂Ge(001) on Pnma LaBO₃(100)", "family": "junctions of semiconductors and insulators", "design": {"substrate": "LaBO3", "film": "Sr2Ge", "fit": 1}, "method": "One abrupt interface between two stoichiometric slabs in vacuum, at 0 K, with the film strained to the substrate. Indices are on the axes of each space group's standard setting. Each crystal was relaxed beforehand in r²SCAN+rVV10 in VASP. The learned potential PET-MAD ranked its faces and endings, and with D3 chose the arrangement, and but for magnetic metals and some other magnets set the film's thinning and inner displacements and each slab's far face, which DFT holds as they are. r²SCAN+rVV10 in our DFT code (PAW, 480 eV, dipole correction) relaxed up to 6 Å on each side of the interface, and the same atoms of each slab alone, for up to three pairs of endings. The values are those of the pair with the highest work of separation less the cost of its two cuts, which is the potential's less what the bare slabs gain in DFT. Band edges are those of the unstrained bulk crystals in HSE06, plus any spin–orbit shift from r²SCAN in VASP, lined up by the atoms' potentials in each slab's middle, and followed to the interface along any field there.", "check_against_measurements": {"summary": "The valence offsets were compared with published measurements on 103 pairs, whatever face was measured, and the conduction offsets on 40, many of them derived from measured gaps. They were 0.91 and 0.93 eV off (root mean square). Half of the valence offsets were within 0.38 eV, but 19 missed by over 1 eV, and the worst by 3.9 eV. Sorted afterwards, those with a face that is said to be made neutral by a partly filled plane, or with a warning of a field, did no better than predicting no change, and those with a gap of over 6 eV were about 1.2 eV off. The work and the dipole are unchecked. About a fifth of the library was added after this comparison: most of its magnets, ordered alloys and semimetals, every crystal of over 24 atoms, and those with Pr, Nd or a noble gas.", "properties": {"valence offset": {"bar": "missed, with a mean error in a change of 0.92 eV, against a bar of 0.35 and 1.76 for predicting no change", "least_change_taken_as_resolved": "0.95 eV"}, "conduction offset": {"bar": "missed, with a mean error in a change of 0.70 eV, against a bar of 0.35 and 1.42 for predicting no change", "least_change_taken_as_resolved": "0.95 eV"}}}, "warnings": ["Nothing tests how far the two crystals would react in time, or whether this interface could be grown. Other faces, endings or oxygen contents can give very different values."], "substrate": {"formula": "LaBO3", "space_group": "Pnma", "lattice_lengths_A": [5.806, 5.108, 8.235], "face": "(100)", "cells_in_the_ending": 1, "outer_planes_before_relaxing": "BO₃, La₂ at 1.0 Å, BO₃ at 1.9 Å, BO₃ at 2.9 Å", "on_the_relaxed_bare_face": "each element's outermost atom lies at a depth of 0.0 Å for B, 0.0 Å for O and 0.8 Å for La", "hse06_gap_eV": 6.73, "r2scan_rvv10_gap_without_spin_orbit_coupling_eV": 5.33, "spin_orbit_coupling_included": true, "bare_ionisation_energy_eV": 7.16, "bare_electron_affinity_eV": 0.43}, "film": {"formula": "Sr2Ge", "space_group": "Pnma", "lattice_lengths_A": [8.11, 5.14, 9.569], "face": "(001)", "cells_in_the_ending": 1, "outer_planes_before_relaxing": "Sr, SrGe at 0.8 Å, SrGe at 2.5 Å", "on_the_relaxed_bare_face": "each element's outermost atom lies at a depth of 0.0 Å for Sr and 0.8 Å for Ge", "note": "The lattice lengths are the unstrained crystal's, and the bare levels the strained film's.", "hse06_gap_eV": 0.78, "r2scan_rvv10_gap_without_spin_orbit_coupling_eV": 0.64, "spin_orbit_coupling_included": true, "bare_ionisation_energy_eV": 2.66, "bare_electron_affinity_eV": 1.87}, "fit": "1 cell of Sr₂Ge(001) on 1 of LaBO₃(100), with [010] along [010], in 42.1 Å² and 100 atoms; the film is strained by +1.5% and −0.6% in the plane and −0.1% along its normal", "values": {"valence_offset_eV": 4.46, "conduction_offset_eV": -1.49, "work_of_separation_J_per_m2": 1.44, "shortest_distance_across_A": 2.43, "interface_dipole_eV": -0.05, "alignment": "straddling (type I), with the lower conduction edge in Sr₂Ge and the higher valence edge in Sr₂Ge"}, "standard_errors": {}, "definitions": {"valence_offset_eV": "The film's valence edge less the substrate's.", "conduction_offset_eV": "The film's conduction edge less the substrate's.", "work_of_separation_J_per_m2": "The energy to part the interface into two relaxed slabs, with the film still strained.", "shortest_distance_across_A": "The shortest distance between an atom of the substrate and one of the film.", "interface_dipole_eV": "How far joining raises the film's levels against the substrate's, from where a common vacuum level puts them."}, "search": ["the learned potential PET-MAD, with D3's dispersion, relaxed 32 placings, and has a work of separation of 1.49 J/m² for this one", "LaBO₃ ends, before relaxing and in one cell of its face, in BO₃, La₂ at 1.0 Å, BO₃ at 1.9 Å, BO₃ at 2.9 Å", "Sr₂Ge ends, before relaxing and in one cell of its face, in Sr, SrGe at 0.8 Å, SrGe at 2.5 Å"], "other_endings": [], "bonding": "shortest distance across 2.43 Å (Sr–O, the film's atom first); contacts within 1.17 times their covalent radii and 0.7 Å of both atoms' shortest: Sr–O 7.1 per nm² at 2.43–2.46 Å, Sr–B 2.4 per nm² at 3.08 Å, Ge–La 2.4 per nm² at 3.18 Å", "structure": {"cell_A": [[5.108, 0.0, 0.0], [0.0, 8.235, 0.0], [0.0, 0.0, 57.6]], "symbols": "B O O O La La O O O B B O O O La La O O O B B O O O La La O O O B B O O O La La O O O B B O O O La La O O O B B O O O La La O O O B B O O O La La O O O B Sr Ge Sr Sr Ge Sr Sr Ge Sr Sr Ge Sr Sr Ge Sr Sr Ge Sr Sr Ge Sr Sr Ge Sr Sr Ge Sr Sr Ge Sr", "substrate_atoms": 70, "positions_from_the_learned_potential_A": [[1.28, 2.05, 7.24], [0.1, 2.78, 7.36], [2.45, 2.78, 7.36], [1.28, 0.69, 7.27], [1.28, 4.7, 8.23], [3.83, 0.89, 8.07], [3.83, 4.76, 9.04], [5.02, 6.81, 8.97], [2.64, 6.81, 8.96], [3.83, 6.14, 9.03], [1.28, 2.14, 10.07], [0.09, 1.47, 10.09], [2.47, 1.47, 10.1], [1.28, 3.52, 10.2], [1.28, 7.56, 10.9], [3.83, 3.44, 11.07], [3.83, 7.64, 11.87], [5.02, 5.58, 11.94], [2.65, 5.58, 11.94], [3.83, 6.28, 11.96], [1.28, 1.97, 12.95], [0.09, 2.66, 12.97], [2.46, 2.66, 12.97], [1.28, 0.6, 13.03], [1.28, 4.81, 13.87], [3.83, 0.7, 13.95], [3.83, 4.72, 14.79], [5.02, 6.78, 14.85], [2.64, 6.78, 14.85], [3.83, 6.08, 14.87], [1.28, 2.15, 15.85], [0.09, 1.45, 15.87], [2.46, 1.45, 15.87], [1.28, 3.52, 15.93], [1.28, 7.54, 16.77], [3.83, 3.42, 16.85], [3.83, 7.64, 17.69], [5.02, 5.57, 17.75], [2.64, 5.57, 17.75], [3.83, 6.27, 17.78], [1.28, 1.97, 18.75], [0.09, 2.66, 18.77], [2.46, 2.66, 18.77], [1.28, 0.6, 18.84], [1.28, 4.81, 19.68], [3.83, 0.7, 19.75], [3.83, 4.72, 20.59], [5.02, 6.78, 20.66], [2.64, 6.78, 20.66], [3.83, 6.08, 20.68], [1.28, 2.14, 21.69], [0.09, 1.43, 21.72], [2.46, 1.43, 21.73], [1.28, 3.5, 21.78], [1.28, 7.55, 22.55], [3.83, 3.39, 22.61], [3.83, 7.62, 23.5], [5.01, 5.55, 23.51], [2.65, 5.55, 23.51], [3.83, 6.25, 23.55], [1.27, 1.95, 24.64], [0.09, 2.65, 24.62], [2.46, 2.65, 24.62], [1.27, 0.6, 24.79], [1.28, 4.8, 25.34], [3.83, 0.68, 25.56], [3.82, 4.68, 26.45], [5.01, 6.73, 26.25], [2.65, 6.73, 26.25], [3.83, 6.04, 26.35], [3.83, 6.85, 50.36], [1.27, 5.17, 49.57], [1.27, 2.03, 49.73], [3.83, 4.23, 47.98], [3.83, 1.01, 47.94], [1.28, 7.13, 47.14], [1.27, 2.98, 45.68], [3.83, 5.2, 45.0], [3.83, 0.24, 44.76], [1.27, 5.99, 43.27], [1.27, 1.02, 43.04], [3.83, 3.25, 42.35], [3.83, 7.36, 40.9], [1.28, 5.14, 40.22], [1.28, 1.87, 39.99], [3.83, 4.35, 38.49], [3.83, 1.09, 38.26], [1.28, 7.1, 37.58], [1.27, 2.98, 36.12], [3.83, 5.2, 35.44], [3.83, 0.24, 35.21], [1.27, 5.99, 33.72], [1.27, 1.02, 33.49], [3.83, 3.24, 32.76], [3.83, 7.3, 31.33], [1.27, 5.13, 30.63], [1.28, 1.92, 30.46], [3.83, 4.14, 28.81], [3.83, 1.02, 28.83], [1.28, 7.4, 28.17]], "relaxed_positions_A": [[1.28, 2.05, 7.24], [0.1, 2.78, 7.36], [2.45, 2.78, 7.36], [1.28, 0.69, 7.27], [1.28, 4.7, 8.23], [3.83, 0.89, 8.07], [3.83, 4.76, 9.04], [5.02, 6.81, 8.97], [2.64, 6.81, 8.96], [3.83, 6.14, 9.03], [1.28, 2.14, 10.07], [0.09, 1.47, 10.09], [2.47, 1.47, 10.1], [1.28, 3.52, 10.2], [1.28, 7.56, 10.9], [3.83, 3.44, 11.07], [3.83, 7.64, 11.87], [5.02, 5.58, 11.94], [2.65, 5.58, 11.94], [3.83, 6.28, 11.96], [1.28, 1.97, 12.95], [0.09, 2.66, 12.97], [2.46, 2.66, 12.97], [1.28, 0.6, 13.03], [1.28, 4.81, 13.87], [3.83, 0.7, 13.95], [3.83, 4.72, 14.79], [5.02, 6.78, 14.85], [2.64, 6.78, 14.85], [3.83, 6.08, 14.87], [1.28, 2.15, 15.85], [0.09, 1.45, 15.87], [2.46, 1.45, 15.87], [1.28, 3.52, 15.93], [1.28, 7.54, 16.77], [3.83, 3.42, 16.85], [3.83, 7.64, 17.69], [5.02, 5.57, 17.75], [2.64, 5.57, 17.75], [3.83, 6.27, 17.78], [1.28, 1.97, 18.75], [0.09, 2.66, 18.77], [2.46, 2.66, 18.77], [1.28, 0.6, 18.84], [1.28, 4.81, 19.68], [3.83, 0.7, 19.75], [3.83, 4.72, 20.59], [5.02, 6.78, 20.66], [2.64, 6.78, 20.66], [3.83, 6.08, 20.68], [1.28, 2.14, 21.66], [0.09, 1.44, 21.69], [2.46, 1.44, 21.69], [1.28, 3.51, 21.75], [1.28, 7.55, 22.6], [3.83, 3.4, 22.66], [3.83, 7.62, 23.48], [5.02, 5.55, 23.52], [2.65, 5.55, 23.52], [3.83, 6.26, 23.56], [1.28, 1.97, 24.61], [0.09, 2.66, 24.61], [2.46, 2.66, 24.61], [1.28, 0.61, 24.73], [1.28, 4.8, 25.42], [3.83, 0.7, 25.59], [3.83, 4.69, 26.4], [5.02, 6.74, 26.24], [2.64, 6.74, 26.24], [3.83, 6.05, 26.33], [3.83, 6.86, 50.28], [1.28, 5.18, 49.49], [1.28, 2.04, 49.65], [3.83, 4.24, 47.9], [3.83, 1.03, 47.86], [1.28, 7.15, 47.06], [1.28, 2.99, 45.6], [3.83, 5.22, 44.91], [3.83, 0.25, 44.68], [1.28, 6.01, 43.19], [1.28, 1.03, 42.96], [3.83, 3.26, 42.27], [3.83, 7.38, 40.82], [1.28, 5.15, 40.14], [1.28, 1.88, 39.91], [3.83, 4.36, 38.41], [3.84, 1.1, 38.18], [1.28, 7.11, 37.5], [1.28, 2.99, 36.04], [3.83, 5.22, 35.36], [3.83, 0.25, 35.13], [1.28, 6.01, 33.64], [1.28, 1.03, 33.41], [3.83, 3.27, 32.74], [3.83, 7.37, 31.3], [1.28, 5.18, 30.55], [1.28, 2.0, 30.38], [3.83, 4.19, 28.78], [3.83, 1.07, 28.75], [1.28, 7.44, 28.17]], "largest_force_eV_per_A": 0.012}, "run_times": ["structure search with the learned potential PET-MAD and D3 (100 atoms): 342 s on 16 vCPUs (AMD EPYC).", "r²SCAN+rVV10 potentials and edges of a bulk crystal in our DFT code, 2 runs (12 to 20 atoms): 7 to 9 s each on 16 vCPUs (AMD EPYC).", "HSE06 band edges of a bulk crystal in our DFT code, 2 runs (12 to 20 atoms): 14 to 15 s each on 16 vCPUs (AMD EPYC, Intel Xeon).", "r²SCAN+rVV10 relaxation of a slab in our DFT code, 3 runs (30 to 100 atoms): 33 to 717 s each on 16 vCPUs (Intel Xeon).", "r²SCAN+rVV10 single point of a slab in our DFT code, 3 runs (30 to 100 atoms): 53 to 258 s each on 16 vCPUs (Intel Xeon)."]}